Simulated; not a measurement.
{"material": "Pm-3m SrTiO₃(100) on Pnma InSbS₃(001)", "family": "junctions of semiconductors and insulators", "design": {"substrate": "InSbS3", "film": "SrTiO3", "fit": 1}, "method": "One abrupt interface between two stoichiometric slabs in vacuum, at 0 K, with the film strained to the substrate. Indices are on the axes of each space group's standard setting. Each crystal was relaxed beforehand in r²SCAN+rVV10 in VASP. The learned potential PET-MAD ranked its faces and endings, and with D3 chose the arrangement, and but for magnetic metals and some other magnets set the film's thinning and inner displacements and each slab's far face, which DFT holds as they are. r²SCAN+rVV10 in our DFT code (PAW, 480 eV, dipole correction) relaxed up to 6 Å on each side of the interface, and the same atoms of each slab alone, for up to three pairs of endings. The values are those of the pair with the highest work of separation less the cost of its two cuts, which is the potential's less what the bare slabs gain in DFT. Band edges are those of the unstrained bulk crystals in HSE06, plus any spin–orbit shift from r²SCAN in VASP, lined up by the atoms' potentials in each slab's middle, and followed to the interface along any field there.", "check_against_measurements": {"summary": "The valence offsets were compared with published measurements on 103 pairs, whatever face was measured, and the conduction offsets on 40, many of them derived from measured gaps. They were 0.91 and 0.93 eV off (root mean square). Half of the valence offsets were within 0.38 eV, but 19 missed by over 1 eV, and the worst by 3.9 eV. Sorted afterwards, those with a face that is said to be made neutral by a partly filled plane, or with a warning of a field, did no better than predicting no change, and those with a gap of over 6 eV were about 1.2 eV off. The work and the dipole are unchecked. About a fifth of the library was added after this comparison: most of its magnets, ordered alloys and semimetals, every crystal of over 24 atoms, and those with Pr, Nd or a noble gas.", "properties": {"valence offset": {"bar": "missed, with a mean error in a change of 0.92 eV, against a bar of 0.35 and 1.76 for predicting no change", "least_change_taken_as_resolved": "0.95 eV"}, "conduction offset": {"bar": "missed, with a mean error in a change of 0.70 eV, against a bar of 0.35 and 1.42 for predicting no change", "least_change_taken_as_resolved": "0.95 eV"}}}, "warnings": ["Nothing tests how far the two crystals would react in time, or whether this interface could be grown. Other faces, endings or oxygen contents can give very different values."], "caution": "Some of these results are doubtful; see the notes after them.", "substrate": {"formula": "InSbS3", "space_group": "Pnma", "lattice_lengths_A": [9.315, 3.827, 13.332], "face": "(001)", "cells_in_the_ending": 1, "outer_planes_before_relaxing": "S, Sb at 0.8 Å, S at 1.2 Å, In at 2.2 Å", "on_the_relaxed_bare_face": "each element's outermost atom lies at a depth of 0.0 Å for S, 0.9 Å for Sb and 2.0 Å for In", "hse06_gap_eV": 2.15, "r2scan_rvv10_gap_without_spin_orbit_coupling_eV": 1.7, "spin_orbit_coupling_included": true, "bare_ionisation_energy_eV": 6.54, "bare_electron_affinity_eV": 4.39}, "film": {"formula": "SrTiO3", "space_group": "Pm-3m", "lattice_lengths_A": [3.902, 3.902, 3.902], "face": "(100)", "cells_in_the_ending": 1, "outer_planes_before_relaxing": "SrO, TiO₂ at 2.0 Å", "on_the_relaxed_bare_face": "each element's outermost atom lies at a depth of 0.0 Å for O, 0.2 Å for Sr and 2.0 Å for Ti", "note": "The lattice lengths are the unstrained crystal's, and the bare levels the strained film's.", "hse06_gap_eV": 3.34, "r2scan_rvv10_gap_without_spin_orbit_coupling_eV": 2.27, "spin_orbit_coupling_included": true, "bare_ionisation_energy_eV": 4.46, "bare_electron_affinity_eV": 1.12}, "fit": "5 cells of SrTiO₃(100) on 2 of InSbS₃(001), with [010] along [010], in 71.3 Å² and 185 atoms; the film is strained by −1.9% and −4.5% in the plane and +2.3% along its normal", "values": {"valence_offset_eV": 1.36, "conduction_offset_eV": 2.54, "work_of_separation_J_per_m2": 0.34, "shortest_distance_across_A": 3.0, "interface_dipole_eV": -0.73, "alignment": "staggered (type II), with the lower conduction edge in InSbS₃ and the higher valence edge in SrTiO₃"}, "standard_errors": {"valence_offset_eV": 0.86, "conduction_offset_eV": 0.86, "interface_dipole_eV": 0.55, "shortest_distance_across_A": 0.16}, "definitions": {"valence_offset_eV": "The film's valence edge less the substrate's.", "conduction_offset_eV": "The film's conduction edge less the substrate's.", "work_of_separation_J_per_m2": "The energy to part the interface into two relaxed slabs, with the film still strained.", "shortest_distance_across_A": "The shortest distance between an atom of the substrate and one of the film.", "interface_dipole_eV": "How far joining raises the film's levels against the substrate's, from where a common vacuum level puts them.", "standard_errors": "Rough allowances for tied endings, a field in a slab, charge in r²SCAN's bands or a semimetal's gap on the k-mesh. They aren't statistical, and leave out the method's own error."}, "search": ["the learned potential PET-MAD, with D3's dispersion, relaxed 32 placings of 2 pairs of endings, and has a work of separation of 0.57 J/m² for this one", "InSbS₃ ends, before relaxing and in one cell of its face, in S, Sb at 0.8 Å, S at 1.2 Å, In at 2.2 Å", "SrTiO₃ ends, before relaxing and in one cell of its face, in SrO, TiO₂ at 2.0 Å"], "other_endings": ["in the same DFT with SrTiO₃ ending in TiO₂, SrO at 2.0 Å, which ranks 0.00 J/m² behind: valence offset −0.36 eV, conduction offset +0.83 eV, dipole +0.36 eV and work of separation 0.34 J/m², with a bare ionisation energy of 7.26 eV for SrTiO₃ and Ti–S nearest across (its joined cell's furthest atom, of O, moved 0.42 Å; less sure, for a field in a slab)", "another pair of endings ties with the first, in this ranking or in the potential's alone, so its values could have come first"], "bonding": "shortest distance across 3.00 Å (Sr–S, the film's atom first); contacts within 1.17 times their covalent radii and 0.7 Å of both atoms' shortest: Sr–S 2.8 per nm² at 3.00–3.04 Å", "structure": {"cell_A": [[3.827, 0.0, 0.0], [0.0, 18.63, 0.0], [0.0, 0.0, 53.76]], "symbols": "S Sb S In S S In S Sb S S Sb S In S S In S Sb S S Sb S In S S In S Sb S S Sb S In S S In S Sb S S Sb S In S S In S Sb S S Sb S In S S In S Sb S Ti O O Sr O Ti O O Sr O Ti O O Sr O Ti O O Sr O Ti O O Sr O Ti O O Sr O Ti O O Sr O Ti O O Sr O Ti O O Sr O Ti O O Sr O Ti O O Sr O Ti O O Sr O Ti O O Sr O Ti O O Sr O Ti O O Sr O Ti O O Sr O Ti O O Sr O Ti O O Sr O Ti O O Sr O Ti O O Sr O Ti O O Sr O Ti O O Sr O Ti O O Sr O Ti O O Sr O Ti O O Sr O", "substrate_atoms": 60, "positions_from_the_learned_potential_A": [[2.87, 7.65, 7.14], [0.96, 9.11, 8.07], [0.96, 4.52, 8.27], [2.87, 5.96, 9.15], [2.87, 1.45, 9.71], [0.96, 7.77, 10.13], [0.96, 3.29, 10.49], [2.88, 4.71, 11.43], [2.87, 0.22, 11.89], [0.96, 1.77, 12.63], [0.96, 6.43, 13.79], [2.87, 4.9, 14.57], [2.87, 0.03, 14.99], [0.96, 7.91, 15.94], [0.96, 3.18, 16.32], [2.87, 6.14, 16.77], [2.87, 1.4, 17.15], [0.96, 9.28, 18.1], [0.96, 4.42, 18.52], [2.87, 2.89, 19.3], [2.87, 7.54, 20.46], [0.96, 9.12, 21.06], [0.97, 4.65, 21.71], [2.88, 6.06, 22.63], [2.87, 1.61, 22.92], [0.96, 7.93, 23.35], [0.96, 3.4, 23.92], [2.88, 4.85, 24.88], [2.87, 0.18, 24.9], [0.96, 1.65, 25.85], [2.87, 16.96, 7.14], [0.96, 18.43, 8.07], [0.96, 13.84, 8.27], [2.87, 15.28, 9.15], [2.87, 10.77, 9.71], [0.96, 17.09, 10.13], [0.96, 12.61, 10.49], [2.88, 14.03, 11.43], [2.87, 9.54, 11.89], [0.96, 11.09, 12.63], [0.96, 15.74, 13.79], [2.87, 14.21, 14.57], [2.87, 9.35, 14.99], [0.96, 17.23, 15.94], [0.96, 12.49, 16.32], [2.87, 15.45, 16.77], [2.87, 10.71, 17.15], [0.96, 18.6, 18.1], [0.96, 13.73, 18.52], [2.87, 12.2, 19.3], [2.87, 16.86, 20.46], [0.96, 18.44, 21.05], [0.96, 14.0, 21.73], [2.88, 15.4, 22.68], [2.87, 10.91, 22.9], [0.96, 17.27, 23.38], [0.96, 12.67, 23.91], [2.88, 14.1, 24.91], [2.88, 9.45, 24.87], [0.96, 10.93, 25.83], [2.77, 8.33, 46.35], [0.86, 8.34, 46.34], [2.78, 10.2, 46.62], [0.85, 10.2, 44.54], [2.77, 8.34, 44.47], [2.76, 8.34, 42.46], [0.86, 8.34, 42.47], [2.78, 10.2, 42.5], [0.86, 10.2, 40.5], [2.77, 8.34, 40.5], [2.77, 8.34, 38.5], [0.86, 8.34, 38.5], [2.77, 10.2, 38.5], [0.86, 10.2, 36.5], [2.77, 8.34, 36.5], [2.77, 8.34, 34.51], [0.86, 8.34, 34.51], [2.77, 10.2, 34.51], [0.86, 10.21, 32.53], [2.77, 8.34, 32.54], [2.77, 8.33, 30.46], [0.86, 8.32, 30.52], [2.77, 10.2, 30.54], [0.85, 10.21, 28.71], [2.77, 8.31, 28.54], [2.77, 4.61, 46.35], [0.86, 4.61, 46.34], [2.78, 6.47, 46.62], [0.85, 6.47, 44.54], [2.77, 4.61, 44.47], [2.76, 4.61, 42.46], [0.86, 4.61, 42.47], [2.78, 6.47, 42.5], [0.86, 6.47, 40.5], [2.77, 4.61, 40.5], [2.77, 4.61, 38.5], [0.86, 4.61, 38.5], [2.77, 6.47, 38.5], [0.86, 6.47, 36.5], [2.77, 4.61, 36.5], [2.77, 4.61, 34.51], [0.86, 4.61, 34.51], [2.77, 6.47, 34.51], [0.85, 6.47, 32.53], [2.77, 4.61, 32.56], [2.76, 4.61, 30.47], [0.86, 4.62, 30.54], [2.77, 6.47, 30.56], [0.85, 6.45, 28.63], [2.77, 4.62, 28.57], [2.77, 0.88, 46.35], [0.86, 0.89, 46.34], [2.78, 2.75, 46.62], [0.85, 2.75, 44.54], [2.77, 0.88, 44.47], [2.76, 0.88, 42.46], [0.86, 0.88, 42.47], [2.78, 2.75, 42.5], [0.86, 2.75, 40.5], [2.77, 0.88, 40.5], [2.77, 0.88, 38.5], [0.86, 0.88, 38.5], [2.77, 2.75, 38.5], [0.86, 2.75, 36.5], [2.77, 0.88, 36.5], [2.77, 0.88, 34.51], [0.86, 0.88, 34.51], [2.77, 2.75, 34.51], [0.85, 2.74, 32.54], [2.77, 0.89, 32.56], [2.76, 0.88, 30.49], [0.86, 0.88, 30.55], [2.77, 2.74, 30.55], [0.85, 2.75, 28.67], [2.77, 0.84, 28.59], [2.77, 15.79, 46.35], [0.86, 15.79, 46.34], [2.78, 17.65, 46.62], [0.85, 17.65, 44.54], [2.77, 15.79, 44.47], [2.76, 15.79, 42.46], [0.86, 15.79, 42.47], [2.78, 17.65, 42.5], [0.86, 17.65, 40.5], [2.77, 15.79, 40.5], [2.77, 15.79, 38.5], [0.86, 15.79, 38.5], [2.77, 17.65, 38.5], [0.86, 17.65, 36.5], [2.77, 15.79, 36.5], [2.77, 15.79, 34.51], [0.86, 15.79, 34.51], [2.77, 17.65, 34.51], [0.86, 17.63, 32.53], [2.77, 15.78, 32.55], [2.76, 15.78, 30.43], [0.86, 15.79, 30.49], [2.77, 17.64, 30.58], [0.86, 17.67, 28.66], [2.77, 15.82, 28.52], [2.77, 12.06, 46.35], [0.86, 12.06, 46.34], [2.78, 13.93, 46.62], [0.85, 13.92, 44.54], [2.77, 12.06, 44.47], [2.76, 12.06, 42.46], [0.86, 12.06, 42.47], [2.78, 13.92, 42.5], [0.86, 13.92, 40.5], [2.77, 12.06, 40.5], [2.77, 12.06, 38.5], [0.86, 12.06, 38.5], [2.77, 13.92, 38.5], [0.86, 13.92, 36.5], [2.77, 12.06, 36.5], [2.77, 12.06, 34.51], [0.86, 12.06, 34.51], [2.77, 13.92, 34.51], [0.86, 13.93, 32.52], [2.77, 12.06, 32.55], [2.76, 12.08, 30.47], [0.86, 12.07, 30.54], [2.77, 13.94, 30.55], [0.85, 13.91, 28.54], [2.77, 12.1, 28.58]], "relaxed_positions_A": [[2.87, 7.65, 7.14], [0.96, 9.11, 8.07], [0.96, 4.52, 8.27], [2.87, 5.96, 9.15], [2.87, 1.45, 9.71], [0.96, 7.77, 10.13], [0.96, 3.29, 10.49], [2.88, 4.71, 11.43], [2.87, 0.22, 11.89], [0.96, 1.77, 12.63], [0.96, 6.43, 13.79], [2.87, 4.9, 14.57], [2.87, 0.03, 14.99], [0.96, 7.91, 15.94], [0.96, 3.18, 16.32], [2.87, 6.14, 16.77], [2.87, 1.4, 17.15], [0.96, 9.28, 18.1], [0.96, 4.42, 18.52], [2.87, 2.89, 19.3], [2.87, 7.54, 20.46], [0.96, 9.11, 21.16], [0.96, 4.64, 21.65], [2.87, 6.06, 22.6], [2.86, 1.55, 22.95], [0.95, 7.88, 23.38], [0.95, 3.39, 23.88], [2.87, 4.83, 24.82], [2.86, 0.25, 25.04], [0.95, 1.73, 25.86], [2.87, 16.96, 7.14], [0.96, 18.43, 8.07], [0.96, 13.84, 8.27], [2.87, 15.28, 9.15], [2.87, 10.77, 9.71], [0.96, 17.09, 10.13], [0.96, 12.61, 10.49], [2.88, 14.03, 11.43], [2.87, 9.54, 11.89], [0.96, 11.09, 12.63], [0.96, 15.74, 13.79], [2.87, 14.21, 14.57], [2.87, 9.35, 14.99], [0.96, 17.23, 15.94], [0.96, 12.49, 16.32], [2.87, 15.45, 16.77], [2.87, 10.71, 17.15], [0.96, 18.6, 18.1], [0.96, 13.73, 18.52], [2.87, 12.2, 19.3], [2.87, 16.86, 20.46], [0.96, 18.42, 21.17], [0.96, 13.96, 21.68], [2.87, 15.38, 22.64], [2.86, 10.86, 22.95], [0.95, 17.21, 23.41], [0.96, 12.66, 23.88], [2.87, 14.09, 24.85], [2.86, 9.48, 25.01], [0.95, 10.98, 25.88], [2.77, 8.33, 46.37], [0.87, 8.34, 46.36], [2.78, 10.2, 46.64], [0.86, 10.2, 44.56], [2.78, 8.33, 44.49], [2.77, 8.33, 42.48], [0.87, 8.33, 42.49], [2.79, 10.2, 42.52], [0.86, 10.2, 40.51], [2.77, 8.33, 40.51], [2.77, 8.33, 38.52], [0.86, 8.33, 38.52], [2.77, 10.2, 38.52], [0.86, 10.2, 36.52], [2.77, 8.33, 36.52], [2.77, 8.33, 34.52], [0.86, 8.33, 34.52], [2.77, 10.2, 34.52], [0.86, 10.21, 32.57], [2.77, 8.33, 32.54], [2.77, 8.33, 30.51], [0.86, 8.32, 30.53], [2.77, 10.19, 30.57], [0.86, 10.2, 28.77], [2.77, 8.34, 28.52], [2.77, 4.61, 46.37], [0.87, 4.61, 46.36], [2.78, 6.47, 46.64], [0.86, 6.47, 44.56], [2.78, 4.61, 44.49], [2.77, 4.61, 42.48], [0.87, 4.61, 42.49], [2.79, 6.47, 42.52], [0.86, 6.47, 40.51], [2.77, 4.61, 40.51], [2.77, 4.61, 38.52], [0.86, 4.61, 38.52], [2.77, 6.47, 38.52], [0.86, 6.47, 36.52], [2.77, 4.61, 36.52], [2.77, 4.61, 34.52], [0.86, 4.61, 34.52], [2.77, 6.47, 34.52], [0.86, 6.46, 32.56], [2.77, 4.61, 32.55], [2.77, 4.61, 30.49], [0.86, 4.62, 30.55], [2.77, 6.47, 30.54], [0.86, 6.47, 28.67], [2.77, 4.61, 28.57], [2.77, 0.88, 46.37], [0.87, 0.88, 46.36], [2.78, 2.75, 46.64], [0.86, 2.74, 44.56], [2.78, 0.88, 44.49], [2.77, 0.88, 42.48], [0.87, 0.88, 42.49], [2.79, 2.74, 42.52], [0.86, 2.74, 40.51], [2.77, 0.88, 40.51], [2.77, 0.88, 38.52], [0.86, 0.88, 38.52], [2.77, 2.74, 38.52], [0.86, 2.74, 36.52], [2.77, 0.88, 36.52], [2.77, 0.88, 34.52], [0.86, 0.88, 34.52], [2.77, 2.74, 34.52], [0.86, 2.75, 32.56], [2.77, 0.89, 32.54], [2.77, 0.87, 30.51], [0.86, 0.88, 30.54], [2.77, 2.74, 30.54], [0.86, 2.75, 28.73], [2.78, 0.83, 28.55], [2.77, 15.78, 46.37], [0.87, 15.79, 46.36], [2.78, 17.65, 46.64], [0.86, 17.65, 44.56], [2.78, 15.78, 44.49], [2.77, 15.79, 42.48], [0.87, 15.79, 42.49], [2.79, 17.65, 42.52], [0.86, 17.65, 40.51], [2.77, 15.79, 40.51], [2.77, 15.79, 38.52], [0.86, 15.79, 38.52], [2.77, 17.65, 38.52], [0.86, 17.65, 36.52], [2.77, 15.79, 36.52], [2.77, 15.79, 34.52], [0.86, 15.79, 34.52], [2.77, 17.65, 34.52], [0.86, 17.64, 32.56], [2.77, 15.79, 32.55], [2.77, 15.78, 30.48], [0.86, 15.78, 30.52], [2.78, 17.65, 30.58], [0.86, 17.65, 28.72], [2.77, 15.8, 28.55], [2.77, 12.06, 46.37], [0.87, 12.06, 46.36], [2.78, 13.92, 46.64], [0.86, 13.92, 44.56], [2.78, 12.06, 44.49], [2.77, 12.06, 42.48], [0.87, 12.06, 42.49], [2.79, 13.92, 42.52], [0.86, 13.92, 40.51], [2.77, 12.06, 40.51], [2.77, 12.06, 38.52], [0.86, 12.06, 38.52], [2.77, 13.92, 38.52], [0.86, 13.92, 36.52], [2.77, 12.06, 36.52], [2.77, 12.06, 34.52], [0.86, 12.06, 34.52], [2.77, 13.92, 34.52], [0.86, 13.93, 32.56], [2.77, 12.06, 32.56], [2.77, 12.07, 30.5], [0.86, 12.07, 30.56], [2.78, 13.93, 30.57], [0.86, 13.91, 28.64], [2.78, 12.08, 28.59]], "largest_force_eV_per_A": 0.023}, "notes_on_the_results": {"warnings": ["The slab of SrTiO₃ carries a field, by which its levels are put 0.42 eV higher at the interface than in its middle. The values are less sure for that.", "In the slab of SrTiO₃, the elements' potentials have shifted from the bulk's by amounts that differ by 0.40 eV, and their mean places its edges.", "Alone, the slab of SrTiO₃ has states deep in its gap, as a face that isn't fully reconstructed does. Its bare levels, the dipole and the work may therefore be far from a real surface's, and so may the line-up where the crystals hardly bond."]}, "run_times": ["structure search with the learned potential PET-MAD and D3 (185 atoms): 563 s on 16 vCPUs (AMD EPYC).", "r²SCAN+rVV10 potentials and edges of a bulk crystal in our DFT code, 2 runs (5 to 20 atoms): 4 to 7 s each on 16 vCPUs (AMD EPYC, Intel Xeon).", "HSE06 band edges of a bulk crystal in our DFT code, 2 runs (5 to 20 atoms): 5 to 15 s each on 16 vCPUs (AMD EPYC, Intel Xeon).", "r²SCAN+rVV10 relaxation of a slab in our DFT code, 5 runs (60 to 185 atoms): 79 to 1,932 s each on 16 vCPUs (Intel Xeon).", "r²SCAN+rVV10 single point of a slab in our DFT code, 5 runs (60 to 185 atoms): 39 to 600 s each on 16 vCPUs (Intel Xeon)."]}